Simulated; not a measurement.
{"material": "Pm-3m PrMg(110) on R3m BaTiO₃(11-20)", "family": "metals on semiconductors and insulators", "design": {"substrate": "BaTiO3 R3m", "film": "PrMg", "fit": 1}, "method": "One abrupt interface between two stoichiometric slabs in vacuum, at 0 K, with the film strained to the substrate. Indices are on the axes of each space group's standard setting. Each crystal was relaxed beforehand in r²SCAN+rVV10 in VASP. The learned potential PET-MAD ranked its faces and endings, and with D3 chose the arrangement, and but for magnetic metals and some other magnets set the film's thinning and inner displacements and each slab's far face, which DFT holds as they are. r²SCAN+rVV10 in our DFT code (PAW, 480 eV, dipole correction) relaxed up to 6 Å on each side of the interface, and the same atoms of each slab alone, for up to three pairs of endings. The values are those of the pair with the highest work of separation less the cost of its two cuts, which is the potential's less what the bare slabs gain in DFT. Band edges are those of the unstrained bulk crystals in HSE06, plus any spin–orbit shift from r²SCAN in VASP, lined up by the atoms' potentials in each slab's middle, and followed to the interface along any field there.", "check_against_measurements": {"summary": "The barriers were compared with published measurements on 249 pairs, whatever face was measured and with a pair's two barriers related by its measured gap, and were 0.45 eV off for electrons and 0.53 for holes (root mean square), with the largest misses on wide gaps. Their differences between two substrates under one metal beat predicting none, though for electrons only narrowly without the gaps of over 5 eV, but those between two metals on one substrate didn't: they were 0.44 eV off against 0.38, though 70% of those measured at 0.2 eV or more had the right sign. The works were compared with those of 62 pairs, mostly from liquid drops on ceramics or glass and then raised by 28% (the median by which the solid metals' calculated surface energies exceed their liquids' measured surface tensions), and were 0.76 J/m² too high on average, most of all on nitrides, SiC and diamond, and their differences were worse than predicting none (1.04 against 0.54 J/m²). The dipole is unchecked. Where two metals' barriers were calculated to differ by 0.65 eV or more, the measured difference was typically a third of that, so a ranking of metals is the calculation's, and may not hold in real contacts. The 25 electron barriers that were calculated at 0.6 eV or less, with 1.5 eV or more for holes, were 0.5 eV too low on average. About a fifth of the library was added after this comparison: most of its magnets, ordered alloys and semimetals, every crystal of over 24 atoms, and those with Pr, Nd or a noble gas. Eleven electron barriers with those metals, seven of them Cr's, were then 0.77 eV off, or 0.43 without Cr on BN, which was 2.2 eV too low. Three more were stopped unfinished.", "properties": {"electron barrier": {"bar": "missed, with an error in a change of substrate of 0.63 eV, against a bar of 0.40 and 1.31 for predicting no change", "least_change_taken_as_resolved": "0.65 eV"}, "hole barrier": {"bar": "missed, with an error in a change of substrate of 0.80 eV, against a bar of 0.40 and 1.71 for predicting no change", "least_change_taken_as_resolved": "0.8 eV"}}, "failed": {"a barrier's change between two metals on one substrate": "an error of 0.44 eV, against a bar of 0.40 and 0.38 for predicting no change", "work of separation": "an error in a change of 1.04 J/m², against a bar of 0.45 and 0.54 for predicting no change"}}, "known_limit": "Against measurements of liquid metals on crystals with a gap, this method's works of separation did worse than predicting no change. They are those of ideal, clean faces, and can be many times the measured ones, above all on diamond, SiC and nitrides.", "warnings": ["The 4f electrons of Pr are held in the core, as for a trivalent atom, by pslibrary's PAW files with an added f projector that was set by agreement with VASP.", "Nothing tests how far the two crystals would react in time, or whether this interface could be grown. Other faces, endings or oxygen contents can give very different values."], "caution": "Some of these results are doubtful; see the notes after them.", "substrate": {"formula": "BaTiO3", "space_group": "R3m", "lattice_lengths_A": [5.654, 5.654, 6.944], "face": "(11-20)", "cells_in_the_ending": 1, "outer_planes_before_relaxing": "O, BaTiO at 1.4 Å, O₂ at 2.8 Å (the cut goes through a plane of O₂, and leaves it partly filled, with O)", "on_the_relaxed_bare_face": "each element's outermost atom lies at a depth of 0.0 Å for O, 1.0 Å for Ba and 1.2 Å for Ti", "hse06_gap_eV": 3.67, "r2scan_rvv10_gap_without_spin_orbit_coupling_eV": 2.6, "spin_orbit_coupling_included": true, "bare_ionisation_energy_eV": 7.01, "bare_electron_affinity_eV": 3.35}, "film": {"formula": "PrMg", "space_group": "Pm-3m", "lattice_lengths_A": [3.909, 3.909, 3.909], "face": "(110)", "cells_in_the_ending": 1, "outer_planes_before_relaxing": "PrMg, PrMg at 2.8 Å", "on_the_relaxed_bare_face": "each element's outermost atom lies at a depth of 0.0 Å for Mg and 0.2 Å for Pr", "note": "The lattice lengths are the unstrained crystal's, and the bare levels the strained film's.", "bare_work_function_eV": 3.44}, "fit": "1 cell of PrMg(110) on 1 of BaTiO₃(11-20), with [001] along [1-10-1], in 22.7 Å² and 45 atoms; the film is strained by +2.5% and +2.3% in the plane and −1.4% along its normal", "values": {"electron_barrier_eV": 0.24, "hole_barrier_eV": 3.42, "work_of_separation_J_per_m2": 2.39, "shortest_distance_across_A": 2.08, "interface_dipole_eV": -0.14}, "standard_errors": {"electron_barrier_eV": 0.2, "hole_barrier_eV": 0.2, "interface_dipole_eV": 0.2}, "definitions": {"electron_barrier_eV": "The substrate's conduction edge less the Fermi level.", "hole_barrier_eV": "The Fermi level less the substrate's valence edge.", "work_of_separation_J_per_m2": "The energy to part the interface into two relaxed slabs, with the film still strained.", "shortest_distance_across_A": "The shortest distance between an atom of the substrate and one of the film.", "interface_dipole_eV": "How far joining raises the film's levels against the substrate's, from where a common vacuum level puts them.", "standard_errors": "Rough allowances for tied endings, a field in a slab, charge in r²SCAN's bands or a semimetal's gap on the k-mesh. They aren't statistical, and leave out the method's own error."}, "search": ["the learned potential PET-MAD, with D3's dispersion, relaxed 32 placings, and has a work of separation of 2.49 J/m² for this one", "BaTiO₃ ends, before relaxing and in one cell of its face, in O, BaTiO at 1.4 Å, O₂ at 2.8 Å (the cut goes through a plane of O₂, and leaves it partly filled, with O)", "PrMg ends, before relaxing and in one cell of its face, in PrMg, PrMg at 2.8 Å", "the potential has no spin, and was given La in place of Pr"], "other_endings": [], "bonding": "shortest distance across 2.08 Å (Mg–O, the film's atom first); contacts within 1.17 times their covalent radii and 0.7 Å of both atoms' shortest: Mg–O 4.4 per nm² at 2.08 Å, Pr–O 13.2 per nm² at 2.47–2.49 Å", "structure": {"cell_A": [[4.002, 0.0, 0.0], [0.015, 5.664, 0.0], [0.0, 0.0, 46.08]], "symbols": "O Ba Ti O O O Ba Ti O O O Ba Ti O O O Ba Ti O O O Ba Ti O O O Ba Ti O O O Ba Ti O O Pr Mg Pr Mg Pr Mg Pr Mg Pr Mg", "substrate_atoms": 35, "positions_from_the_learned_potential_A": [[1.98, 4.23, 7.08], [4.0, 5.64, 8.12], [2.0, 3.03, 8.34], [3.96, 2.67, 8.26], [1.97, 4.16, 9.75], [1.96, 1.24, 9.6], [4.01, 2.82, 11.11], [2.06, 0.08, 11.06], [3.94, 5.61, 11.06], [1.96, 1.34, 12.48], [1.97, 4.17, 12.51], [4.01, 5.66, 13.91], [2.05, 2.89, 13.91], [3.94, 2.77, 13.91], [1.97, 4.17, 15.31], [1.96, 1.34, 15.34], [4.01, 2.83, 16.74], [2.04, 0.05, 16.74], [3.95, 5.6, 16.74], [1.96, 1.34, 18.13], [1.97, 4.17, 18.17], [4.01, 5.66, 19.56], [2.05, 2.89, 19.56], [3.94, 2.77, 19.56], [1.99, 4.2, 21.01], [1.98, 1.37, 21.06], [3.99, 2.79, 22.35], [1.99, 5.65, 22.35], [4.0, 5.61, 22.44], [1.99, 1.32, 23.93], [2.0, 4.18, 23.88], [4.0, 5.58, 25.15], [1.99, 2.8, 25.14], [3.99, 2.7, 25.36], [1.99, 3.99, 26.8], [3.99, 2.53, 38.98], [2.0, 5.37, 39.0], [4.0, 5.38, 36.29], [2.0, 2.54, 36.32], [3.99, 2.54, 33.52], [2.0, 5.37, 33.52], [3.98, 0.27, 30.9], [2.0, 3.16, 30.76], [3.99, 2.95, 27.82], [1.99, 0.01, 28.17]], "relaxed_positions_A": [[1.98, 4.23, 7.08], [4.0, 5.64, 8.12], [2.0, 3.03, 8.34], [3.96, 2.67, 8.26], [1.97, 4.16, 9.75], [1.96, 1.24, 9.6], [4.01, 2.82, 11.11], [2.06, 0.08, 11.06], [3.94, 5.61, 11.06], [1.96, 1.34, 12.48], [1.97, 4.17, 12.51], [4.01, 5.66, 13.91], [2.05, 2.89, 13.91], [3.94, 2.77, 13.91], [1.97, 4.17, 15.31], [1.96, 1.34, 15.34], [4.01, 2.83, 16.74], [2.04, 0.05, 16.74], [3.95, 5.6, 16.74], [1.96, 1.34, 18.13], [1.97, 4.17, 18.17], [4.01, 5.66, 19.56], [2.05, 2.89, 19.56], [3.94, 2.77, 19.56], [1.99, 4.21, 21.01], [1.97, 1.38, 21.05], [3.99, 2.79, 22.35], [1.99, 5.65, 22.34], [3.99, 5.62, 22.44], [1.98, 1.33, 23.94], [1.99, 4.18, 23.88], [4.0, 5.6, 25.14], [1.99, 2.81, 25.14], [3.99, 2.73, 25.36], [1.99, 3.9, 26.83], [3.99, 3.0, 39.06], [1.99, 5.83, 39.07], [4.0, 5.84, 36.37], [1.99, 3.01, 36.39], [3.99, 3.01, 33.6], [1.99, 5.84, 33.6], [3.98, 0.29, 30.87], [1.99, 3.17, 30.78], [3.99, 2.82, 27.83], [1.98, -0.17, 28.17]], "largest_force_eV_per_A": 0.052}, "notes_on_the_results": {"warnings": ["BaTiO₃'s bare levels, and so the dipole, are those of its partly filled plane, and may be far from a real surface's. So may the line-up, where the crystals hardly bond.", "The Fermi level has reached r²SCAN's own conduction band, whose carriers hold it back, so the barriers are less sure. The edges are read just behind the relaxed atoms."]}, "run_times": ["structure search with the learned potential PET-MAD and D3 (45 atoms): 133 s on 16 vCPUs (AMD EPYC).", "r²SCAN+rVV10 potentials and edges of a bulk crystal in our DFT code (5 atoms): 8 s on 16 vCPUs (Intel Xeon).", "HSE06 band edges of a bulk crystal in our DFT code (5 atoms): 6 s on 16 vCPUs (AMD EPYC).", "r²SCAN+rVV10 relaxation of a slab in our DFT code, 2 runs (35 to 45 atoms): 37 to 151 s each on 16 vCPUs (Intel Xeon).", "r²SCAN+rVV10 single point of a slab in our DFT code, 2 runs (35 to 45 atoms): 27 to 68 s each on 16 vCPUs (AMD EPYC).", "r²SCAN+rVV10 relaxation of a slab in our DFT code (10 atoms): 20 s on 16 vCPUs (AMD EPYC).", "r²SCAN+rVV10 single point of a slab in our DFT code (10 atoms): 14 s on 16 vCPUs (AMD EPYC)."]}